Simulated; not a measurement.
{"property": "local vibrational modes of a defect", "host": "crystalline InGaZnO₄, with Ga and Zn ordered in rows", "formula": "InGaZnO4", "defect": "Si on a site of Ga paired with a vacancy of In", "symbol": "Si_Ga–v_In", "charge": "-2", "space_group_of_the_host": "P2/m", "series": ["Local modes of Si on a site of Ga paired with another defect, in crystalline InGaZnO₄, with Ga and Zn ordered in rows", "Local modes of Si_Ga–v_In in crystalline InGaZnO₄, with Ga and Zn ordered in rows, by charge", "Local modes of Si_Ga–v_In(-2) across hosts"], "method": "Every value is calculated by DFT, and not measured, in the plane-wave PAW program VASP 6.6.1, and is in the meta-GGA r²SCAN unless it's under another method's name. The cell has 84 sites, on the lattice of r²SCAN in our DFT code, with one mean-value k-point, a cutoff of 500 eV and the PAW files Ga_d_GW, In_d, O_GW_new, Si and Zn_GW. Its charge has a uniform background, and its forces no correction for that. Each run began with a rough one in PBEsol, from neutral atoms, whose mismatch in charge can set off a BRMIX warning there. The form and spin that it starts from were the lowest at this charge in HSE06, in a search of many sites, shapes and spins in our DFT code, on an earlier build, in which this charge is stable for some Fermi levels. That leaves out states whose carrier spreads into the host's bands. Such a search misses a lower form in about 4% of cases. r²SCAN relaxed that start, and moved the light atom (Si#1) by ±0.02 Å along three axes. The other force constants began as the perfect supercell's in r²SCAN, with guessed springs for new bonds. Those that a local mode needs were then calculated, by further moves along it, until at least 95% of it lay along calculated moves. That analysis is by our own code. To compare methods, the screened hybrid HSE06 and the GGAs PBEsol and RPBE were each set to relax the defect in that cell, and to move it there along the highest of those modes, up to three (only the highest of a degenerate set), allowing for a small change in their shape. All keep that one lattice. Each method's own would change its values. There is no dispersion term, spin–orbit coupling, temperature or zero-point expansion of the lattice.", "lab_check": "For modes of heavier atoms, r²SCAN passed a check against 45 measured lines in semiconductors, with none in an oxide. It found no mode for one. Its harmonic values of the rest were 2.0% off on average and 9% at worst, and its changes between defects in one host were 8% off, with the right sign in 269 of the 270 that were over 3%. HSE06 was about 2% off, and PBEsol and RPBE 3 to 4% too low. Over both H and heavier atoms, 45 isotope shifts were 4.6% off. Most of the measured lines were read in abstracts, reviews and tables, and no mode in a gap of the host's bands was among them.", "known_error": "In 95 defects in oxides, nitrides and other crystals with wide gaps, a cell of about twice this size changed local modes by 0.5% on average and 2.6% at most, but for one that relaxed otherwise. A 2×2×2 k-mesh changed those of about 120 defects by 0.2% on average and 3% at most. Harder PAW files at 950 eV changed 115 defects' modes by 0.5% on average and 7% at most. Moving every atom changed three defects' by at most 0.2%. A mode near a band's edge can count as local in one cell and not in another, and one can be missed if it's weakly localised, above all in a gap, or if it lies mostly on a displaced neighbour. Under 1,000 cm⁻¹ HSE06's values, which come from its forces, are now and then rough. ", "definitions": "A local mode here lies outside the perfect crystal's phonon bands (over 1% above their top, or in a gap and 2.5% clear of them), and has at least 30% of its kinetic energy on the light atoms and their neighbours. The defect's other atoms may have modes of their own, which are given apart, and only where they were calculated and lie over 2% above the bands. The point group is that of the atoms within about 3 Å of the defect, to 0.05 Å. Modes that it makes degenerate are given as one, at their mean, since the cell's shape and its k-points can split them, and can lower the point group too. Wavenumbers are harmonic unless they're called anharmonic, and are for each element's commonest isotope. Whether a mode shows in infrared absorption or Raman scattering isn't calculated. A light atom's force constants and own wavenumbers are with every other atom held, along its three principal axes, and aren't lines of a spectrum. Its quartiles are those of the wavenumbers among which its kinetic energy along that axis is shared once all atoms move. Inside the host's bands these are rough, since they rest mostly on the perfect crystal's force constants, and are no sharp lines. A small v is a vacancy.", "structure_in_r²SCAN": {"shape": "One Si lies 0.35 Å from a 5-fold site of Ga, with 4 O at 1.63 to 1.68 Å. A 6-fold site of In is empty, 3.33 Å from the Si.", "point_group": "C1", "atoms_Å": {"Si#1": "0.000 0.000 0.000", "O#2": "-0.031 0.134 1.622", "O#3": "1.371 0.781 -0.459", "O#4": "0.046 -1.606 -0.433", "O#5": "-1.403 0.788 -0.478"}, "largest_force_left_eV/Å": 0.006}, "electrons_in_r²SCAN": {"net_spin_μB": 0, "least_gap_within_one_spin_at_the_k_point_eV": 2.71, "energies_of_other_net_spins_above_it_unrelaxed_eV": {"2 μB": 2.81}}, "top_of_the_host's_phonon_bands_in_r²SCAN": "697 cm⁻¹, from the force constants of a perfect cell of 168 sites. Those lack the long-range field of the longest longitudinal optical waves, which may lie higher, or in a gap. Without that field a gap among the optical bands can also close, and a mode in it then isn't listed.", "local_modes": [{"r²SCAN_wavenumber_cm⁻¹": 919, "degeneracy": 1, "lies": "32% above the host's phonon bands", "motion": "It mainly stretches O#2–Si#1.", "shares_of_its_kinetic_energy": {"O#2": 0.67, "Si#1": 0.29}, "moves_for_a_longest_of_1": {"Si#1": "0.05 -0.11 -0.48", "O#2": "-0.04 0.12 0.99", "O#4": "0.00 0.07 0.01", "O#5": "-0.07 0.05 -0.02"}, "changes_of_bonds_with_those_moves": {"Si#1–O#2": 1.49, "Si#1–O#3": -0.1, "Si#1–O#4": -0.3}, "isotopes_in_r²SCAN": [{"change": "³⁰Si in place of ²⁸Si at Si#1", "wavenumber_cm⁻¹": 910, "shift_cm⁻¹": -8.8}, {"change": "¹⁸O in place of ¹⁶O at O#2", "wavenumber_cm⁻¹": 885, "shift_cm⁻¹": -33.6}], "by_method_cm⁻¹": {"r²SCAN": 919, "HSE06": 925, "PBEsol": 877, "RPBE": 902}, "methods'_range_as_%_of_their_mean": 5.3}, {"r²SCAN_wavenumber_cm⁻¹": 878, "degeneracy": 1, "lies": "26% above the host's phonon bands", "motion": "It mainly stretches O#3–Si#1.", "shares_of_its_kinetic_energy": {"O#3": 0.55, "Si#1": 0.39}, "moves_for_a_longest_of_1": {"Si#1": "-0.53 -0.33 0.10", "O#2": "0.02 0.02 0.04", "O#3": "0.84 0.48 -0.26", "O#4": "0.03 0.16 0.04", "O#5": "0.12 -0.02 0.03"}, "changes_of_bonds_with_those_moves": {"Si#1–O#3": 1.63, "Si#1–O#4": -0.44, "Si#1–O#5": -0.38}, "isotopes_in_r²SCAN": [{"change": "³⁰Si in place of ²⁸Si at Si#1", "wavenumber_cm⁻¹": 867, "shift_cm⁻¹": -11.2}, {"change": "¹⁸O in place of ¹⁶O at O#3", "wavenumber_cm⁻¹": 853, "shift_cm⁻¹": -25.0}], "by_method_cm⁻¹": {"r²SCAN": 878, "HSE06": 886, "PBEsol": 846, "RPBE": 873}, "methods'_range_as_%_of_their_mean": 4.6}, {"r²SCAN_wavenumber_cm⁻¹": 826, "degeneracy": 1, "lies": "18% above the host's phonon bands", "shares_of_its_kinetic_energy": {"O#4": 0.43, "Si#1": 0.37, "O#5": 0.08, "O#2": 0.03}, "moves_for_a_longest_of_1": {"Si#1": "-0.31 0.63 -0.01", "O#2": "0.00 0.02 0.26", "O#3": "0.18 0.04 -0.05", "O#4": "0.10 -0.97 -0.23", "O#5": "0.35 -0.24 0.11"}, "changes_of_bonds_with_those_moves": {"Si#1–O#2": 0.21, "Si#1–O#3": 0.14, "Si#1–O#4": 1.61, "Si#1–O#5": -1.0}, "isotopes_in_r²SCAN": [{"change": "³⁰Si in place of ²⁸Si at Si#1", "wavenumber_cm⁻¹": 816, "shift_cm⁻¹": -10.1}, {"change": "¹⁸O in place of ¹⁶O at O#4", "wavenumber_cm⁻¹": 810, "shift_cm⁻¹": -15.9}], "by_method_cm⁻¹": {"r²SCAN": 826, "HSE06": 830, "PBEsol": 799, "RPBE": 817}, "methods'_range_as_%_of_their_mean": 3.8}, {"r²SCAN_wavenumber_cm⁻¹": 780, "degeneracy": 1, "lies": "12% above the host's phonon bands", "motion": "It mainly stretches O#5–Si#1.", "shares_of_its_kinetic_energy": {"O#5": 0.53, "O#4": 0.18, "Si#1": 0.14, "O#3": 0.09}, "moves_for_a_longest_of_1": {"Si#1": "0.28 -0.05 0.28", "O#2": "-0.02 0.05 0.16", "O#3": "0.34 0.22 -0.12", "O#4": "0.01 -0.56 -0.15", "O#5": "-0.82 0.49 -0.29"}, "changes_of_bonds_with_those_moves": {"Si#1–O#2": -0.11, "Si#1–O#3": 0.29, "Si#1–O#4": 0.6, "Si#1–O#5": 1.33}, "isotopes_in_r²SCAN": [{"change": "³⁰Si in place of ²⁸Si at Si#1", "wavenumber_cm⁻¹": 776, "shift_cm⁻¹": -4.1}, {"change": "¹⁸O in place of ¹⁶O at O#5", "wavenumber_cm⁻¹": 756, "shift_cm⁻¹": -23.9}]}], "light_atoms_in_r²SCAN": [{"atom": "Si#1", "neighbours_Å": {"O#2": 1.628, "O#3": 1.643, "O#4": 1.664, "O#5": 1.679}, "principal_axes": [{"axis": "0.83 0.56 -0.01", "force_constant_eV/Å²": 41.8, "own_wavenumber_cm⁻¹": 638, "quartiles_cm⁻¹": [290, 550, 880]}, {"axis": "-0.43 0.65 0.63", "force_constant_eV/Å²": 40.9, "own_wavenumber_cm⁻¹": 631, "quartiles_cm⁻¹": [320, 510, 830]}, {"axis": "-0.36 0.51 -0.78", "force_constant_eV/Å²": 35.4, "own_wavenumber_cm⁻¹": 587, "quartiles_cm⁻¹": [250, 490, 830]}]}], "bonds_by_method_Å": {"mean from Si#1 to O#2, O#3, O#4 and O#5": {"r²SCAN": 1.653, "HSE06": 1.653, "PBEsol": 1.668, "RPBE": 1.66}}, "host_crystal": {"primitive_cell_Å": ["6.6346 0.0248 0.0275", "-1.6479 2.8543 0.0000", "1.6985 0.9806 8.6074"], "supercell_matrices": {"84 sites": [[1, 2, -1], [0, -2, -1], [-1, 2, 0]]}}, "run_times": ["r²SCAN relaxation, force constants and local modes, in VASP, in the small cell (83 atoms): 4,458 s on 16 vCPUs (AMD EPYC).", "HSE06 relaxation and displacements, in VASP, in the small cell (83 atoms): 5,863 s on 32 vCPUs (AMD EPYC).", "PBEsol relaxation and displacements, in VASP, in the small cell (83 atoms): 1,368 s on 16 vCPUs (AMD EPYC).", "RPBE relaxation and displacements, in VASP, in the small cell (83 atoms): 1,683 s on 16 vCPUs (AMD EPYC).", "r²SCAN single point at another spin, in VASP, in the small cell (83 atoms): 495 s on 16 vCPUs (Intel Xeon)."]}